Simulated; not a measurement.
{"series": "On ZnF₂(110), one Zn atom takes one NMe₃ after another", "what_changes": "their number", "about": "These values are gathered from the members' own records, and the series may have further members that aren't given here. A pair of members is compared in the methods that have both. The methods disagree on it if two put it in opposite orders, each by more than any stated margin, and it's otherwise too close to tell if one is within that margin. Signs are counted likewise. A percentage is null where the mean size is within the margin. Agreement between methods doesn't show that they're right.", "quantities": [{"quantity": "the energy to take up the last ligand, in eV", "methods_and_checks": ["A model of a step in thermal atomic layer etching. Materials and reagents are varied systematically, so this pair needn't be a known or workable etch. Each value is the energy of its equation's right side less the left, so a large positive one is a very unfavourable step. What isn't in square brackets is a gas. Each gas is the one written molecule, though some would condense or form dimers, as those of Al and Ga do strongly. Plane-wave PAW DFT, with no zero-point terms. Learned potentials proposed the structures, r²SCAN+rVV10 converged them, and any other method is a single point on those. RPBE has no dispersion term, so can put a state that dispersion binds, as it does a large adsorbed molecule, far too high. This sort of step hasn't been checked against measurements on surfaces. With two or more ligands on the atom, one search alone can miss a far lower form. "], "members": [{"member": "1", "note": "[surface] + NMe₃ → [Zn with 1 NMe₃]. NMe₃ is trimethylamine.", "r²SCAN+rVV10": -1.75, "HSE06-D3(BJ)": -1.53, "rev-vdW-DF2": -1.51, "RPBE": -0.41, "ωB97M-V": -1.71}, {"member": "2", "note": "[Zn with 1 NMe₃] + NMe₃ → [Zn with 2 NMe₃]. With 2 NMe₃, the Zn atom has moved 3.6 Å from its site, and is already partly removed. In r²SCAN+rVV10 the last NMe₃'s uptake costs energy. Only forms that hold it on this Zn atom were counted, so that state may be a forced one, whose energy includes the cost of opening the site, or a lower form was missed. The bonds that tie the atom to the surface fall from 5 to 3. NMe₃ is trimethylamine. By a learned potential, the surface with 2 NMe₃ on its Zn atom is metastable by about 1.9 eV.", "r²SCAN+rVV10": 0.34, "HSE06-D3(BJ)": 0.29, "rev-vdW-DF2": 0.19, "RPBE": 0.45, "ωB97M-V": 0.29}], "agreement": {"margin": 0.03, "all methods but RPBE": {"on_each_member's_sign": {"agree": 2, "disagree": 0}, "on_each_pair's_order": {"agree": 1, "disagree": 0}}, "all methods": {"on_each_member's_sign": {"agree": 2, "disagree": 0}, "on_each_pair's_order": {"agree": 1, "disagree": 0}}, "HSE06-D3(BJ) against r²SCAN+rVV10": {"on_each_member's_sign": {"agree": 2, "disagree": 0}, "on_each_pair's_order": {"agree": 1, "disagree": 0}, "mean_difference": 0.085, "mean_absolute_difference_as_percent_of_the_mean_size": 12.9, "mean_absolute_difference_in_changes_between_members_as_percent_of_their_mean_size": 12.9}, "rev-vdW-DF2 against r²SCAN+rVV10": {"on_each_member's_sign": {"agree": 2, "disagree": 0}, "on_each_pair's_order": {"agree": 1, "disagree": 0}, "mean_difference": 0.045, "mean_absolute_difference_as_percent_of_the_mean_size": 18.7, "mean_absolute_difference_in_changes_between_members_as_percent_of_their_mean_size": 18.7}, "ωB97M-V against r²SCAN+rVV10": {"on_each_member's_sign": {"agree": 2, "disagree": 0}, "on_each_pair's_order": {"agree": 1, "disagree": 0}, "mean_difference": -0.005, "mean_absolute_difference_as_percent_of_the_mean_size": 4.3, "mean_absolute_difference_in_changes_between_members_as_percent_of_their_mean_size": 4.3}, "RPBE against r²SCAN+rVV10": {"on_each_member's_sign": {"agree": 2, "disagree": 0}, "on_each_pair's_order": {"agree": 1, "disagree": 0}, "mean_difference": 0.725, "mean_absolute_difference_as_percent_of_the_mean_size": 69.4, "mean_absolute_difference_in_changes_between_members_as_percent_of_their_mean_size": 58.9}}}, {"quantity": "the energy for the atom to leave with its ligands, in eV", "methods_and_checks": ["A model of a step in thermal atomic layer etching. Materials and reagents are varied systematically, so this pair needn't be a known or workable etch. Each value is the energy of its equation's right side less the left, so a large positive one is a very unfavourable step. What isn't in square brackets is a gas. Each gas is the one written molecule, though some would condense or form dimers, as those of Al and Ga do strongly. Plane-wave PAW DFT, with no zero-point terms. Learned potentials proposed the structures, r²SCAN+rVV10 converged them, and any other method is a single point on those. RPBE has no dispersion term, so can put a state that dispersion binds, as it does a large adsorbed molecule, far too high. This sort of step hasn't been checked against measurements on surfaces. With two or more ligands on the atom, one search alone can miss a far lower form. "], "members": [{"member": "1", "note": "[Zn with 1 NMe₃] → [vacancy] + ZnF₂(NMe₃). In r²SCAN+rVV10 the vacancy can heal by 0.7 eV.", "r²SCAN+rVV10": 4.63, "HSE06-D3(BJ)": 4.08, "rev-vdW-DF2": 3.65, "RPBE": 1.6, "ωB97M-V": 4.47}, {"member": "2", "note": "[Zn with 2 NMe₃] → [vacancy] + ZnF₂(NMe₃)₂. With 2 NMe₃, the Zn atom has moved 3.6 Å from its site, and is already partly removed. In r²SCAN+rVV10 the last NMe₃'s uptake costs energy. Only forms that hold it on this Zn atom were counted, so that state may be a forced one, whose energy includes the cost of opening the site, or a lower form was missed. The bonds that tie the atom to the surface fall from 5 to 3. By a learned potential, the surface with 2 NMe₃ on its Zn atom is metastable by about 1.9 eV. In r²SCAN+rVV10 the vacancy can heal by 0.7 eV.", "r²SCAN+rVV10": 3.22, "HSE06-D3(BJ)": 2.84, "rev-vdW-DF2": 2.56, "RPBE": 0.74, "ωB97M-V": 3.15}], "agreement": {"margin": 0.03, "all methods but RPBE": {"on_each_member's_sign": {"agree": 2, "disagree": 0}, "on_each_pair's_order": {"agree": 1, "disagree": 0}}, "all methods": {"on_each_member's_sign": {"agree": 2, "disagree": 0}, "on_each_pair's_order": {"agree": 1, "disagree": 0}}, "HSE06-D3(BJ) against r²SCAN+rVV10": {"on_each_member's_sign": {"agree": 2, "disagree": 0}, "on_each_pair's_order": {"agree": 1, "disagree": 0}, "mean_difference": -0.465, "mean_absolute_difference_as_percent_of_the_mean_size": 11.8, "mean_absolute_difference_in_changes_between_members_as_percent_of_their_mean_size": 12.1}, "rev-vdW-DF2 against r²SCAN+rVV10": {"on_each_member's_sign": {"agree": 2, "disagree": 0}, "on_each_pair's_order": {"agree": 1, "disagree": 0}, "mean_difference": -0.82, "mean_absolute_difference_as_percent_of_the_mean_size": 20.9, "mean_absolute_difference_in_changes_between_members_as_percent_of_their_mean_size": 22.7}, "ωB97M-V against r²SCAN+rVV10": {"on_each_member's_sign": {"agree": 2, "disagree": 0}, "on_each_pair's_order": {"agree": 1, "disagree": 0}, "mean_difference": -0.115, "mean_absolute_difference_as_percent_of_the_mean_size": 2.9, "mean_absolute_difference_in_changes_between_members_as_percent_of_their_mean_size": 6.4}, "RPBE against r²SCAN+rVV10": {"on_each_member's_sign": {"agree": 2, "disagree": 0}, "on_each_pair's_order": {"agree": 1, "disagree": 0}, "mean_difference": -2.75, "mean_absolute_difference_as_percent_of_the_mean_size": 70.2, "mean_absolute_difference_in_changes_between_members_as_percent_of_their_mean_size": 39.0}}}, {"quantity": "the energy of the whole removal from this site, in eV", "methods_and_checks": ["A model of a step in thermal atomic layer etching. Materials and reagents are varied systematically, so this pair needn't be a known or workable etch. Each value is the energy of its equation's right side less the left, so a large positive one is a very unfavourable step. What isn't in square brackets is a gas. Each gas is the one written molecule, though some would condense or form dimers, as those of Al and Ga do strongly. Plane-wave PAW DFT, with no zero-point terms. Learned potentials proposed the structures, r²SCAN+rVV10 converged them, and any other method is a single point on those. RPBE has no dispersion term, so can put a state that dispersion binds, as it does a large adsorbed molecule, far too high. This sort of step hasn't been checked against measurements on surfaces. With two or more ligands on the atom, one search alone can miss a far lower form. "], "members": [{"member": "1", "note": "[surface] + NMe₃ → [vacancy] + ZnF₂(NMe₃). In r²SCAN+rVV10 the vacancy can heal by 0.7 eV.", "r²SCAN+rVV10": 2.88, "HSE06-D3(BJ)": 2.55, "rev-vdW-DF2": 2.14, "RPBE": 1.2, "ωB97M-V": 2.76}, {"member": "2", "note": "[surface] + 2 NMe₃ → [vacancy] + ZnF₂(NMe₃)₂. In r²SCAN+rVV10 the vacancy can heal by 0.7 eV.", "r²SCAN+rVV10": 1.81, "HSE06-D3(BJ)": 1.6, "rev-vdW-DF2": 1.25, "RPBE": 0.78, "ωB97M-V": 1.73}], "agreement": {"margin": 0.03, "all methods but RPBE": {"on_each_member's_sign": {"agree": 2, "disagree": 0}, "on_each_pair's_order": {"agree": 1, "disagree": 0}}, "all methods": {"on_each_member's_sign": {"agree": 2, "disagree": 0}, "on_each_pair's_order": {"agree": 1, "disagree": 0}}, "HSE06-D3(BJ) against r²SCAN+rVV10": {"on_each_member's_sign": {"agree": 2, "disagree": 0}, "on_each_pair's_order": {"agree": 1, "disagree": 0}, "mean_difference": -0.27, "mean_absolute_difference_as_percent_of_the_mean_size": 11.5, "mean_absolute_difference_in_changes_between_members_as_percent_of_their_mean_size": 11.2}, "rev-vdW-DF2 against r²SCAN+rVV10": {"on_each_member's_sign": {"agree": 2, "disagree": 0}, "on_each_pair's_order": {"agree": 1, "disagree": 0}, "mean_difference": -0.65, "mean_absolute_difference_as_percent_of_the_mean_size": 27.7, "mean_absolute_difference_in_changes_between_members_as_percent_of_their_mean_size": 16.8}, "ωB97M-V against r²SCAN+rVV10": {"on_each_member's_sign": {"agree": 2, "disagree": 0}, "on_each_pair's_order": {"agree": 1, "disagree": 0}, "mean_difference": -0.1, "mean_absolute_difference_as_percent_of_the_mean_size": 4.3, "mean_absolute_difference_in_changes_between_members_as_percent_of_their_mean_size": 3.7}, "RPBE against r²SCAN+rVV10": {"on_each_member's_sign": {"agree": 2, "disagree": 0}, "on_each_pair's_order": {"agree": 1, "disagree": 0}, "mean_difference": -1.35, "mean_absolute_difference_as_percent_of_the_mean_size": 57.8, "mean_absolute_difference_in_changes_between_members_as_percent_of_their_mean_size": 60.7}}}, {"quantity": "the energy of the whole removal from the bulk crystal, in eV", "methods_and_checks": ["A model of a step in thermal atomic layer etching. Materials and reagents are varied systematically, so this pair needn't be a known or workable etch. Each value is the energy of its equation's right side less the left, so a large positive one is a very unfavourable step. What isn't in square brackets is a gas. Each gas is the one written molecule, though some would condense or form dimers, as those of Al and Ga do strongly. Plane-wave PAW DFT, with no zero-point terms. Learned potentials proposed the structures, r²SCAN+rVV10 converged them, and any other method is a single point on those. RPBE has no dispersion term, so can put a state that dispersion binds, as it does a large adsorbed molecule, far too high. This sort of step hasn't been checked against measurements on surfaces. With two or more ligands on the atom, one search alone can miss a far lower form. "], "members": [{"member": "1", "note": "[Zn's share of the crystal] + NMe₃ → ZnF₂(NMe₃).", "r²SCAN+rVV10": 1.7, "HSE06-D3(BJ)": 1.54, "rev-vdW-DF2": 1.21, "RPBE": 0.64, "ωB97M-V": 1.64}, {"member": "2", "note": "[Zn's share of the crystal] + 2 NMe₃ → ZnF₂(NMe₃)₂.", "r²SCAN+rVV10": 0.63, "HSE06-D3(BJ)": 0.59, "rev-vdW-DF2": 0.32, "RPBE": 0.23, "ωB97M-V": 0.6}], "agreement": {"margin": 0.03, "all methods but RPBE": {"on_each_member's_sign": {"agree": 2, "disagree": 0}, "on_each_pair's_order": {"agree": 1, "disagree": 0}}, "all methods": {"on_each_member's_sign": {"agree": 2, "disagree": 0}, "on_each_pair's_order": {"agree": 1, "disagree": 0}}, "HSE06-D3(BJ) against r²SCAN+rVV10": {"on_each_member's_sign": {"agree": 2, "disagree": 0}, "on_each_pair's_order": {"agree": 1, "disagree": 0}, "mean_difference": -0.1, "mean_absolute_difference_as_percent_of_the_mean_size": 8.6, "mean_absolute_difference_in_changes_between_members_as_percent_of_their_mean_size": 11.2}, "rev-vdW-DF2 against r²SCAN+rVV10": {"on_each_member's_sign": {"agree": 2, "disagree": 0}, "on_each_pair's_order": {"agree": 1, "disagree": 0}, "mean_difference": -0.4, "mean_absolute_difference_as_percent_of_the_mean_size": 34.3, "mean_absolute_difference_in_changes_between_members_as_percent_of_their_mean_size": 16.8}, "ωB97M-V against r²SCAN+rVV10": {"on_each_member's_sign": {"agree": 2, "disagree": 0}, "on_each_pair's_order": {"agree": 1, "disagree": 0}, "mean_difference": -0.045, "mean_absolute_difference_as_percent_of_the_mean_size": 3.9, "mean_absolute_difference_in_changes_between_members_as_percent_of_their_mean_size": 2.8}, "RPBE against r²SCAN+rVV10": {"on_each_member's_sign": {"agree": 2, "disagree": 0}, "on_each_pair's_order": {"agree": 1, "disagree": 0}, "mean_difference": -0.73, "mean_absolute_difference_as_percent_of_the_mean_size": 62.7, "mean_absolute_difference_in_changes_between_members_as_percent_of_their_mean_size": 61.7}}}]}